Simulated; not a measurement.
{"subject": "Diffusion of O as an interstitial along the coincidence interface of tetragonal MoSi2(110) with N-terminated wurtzite AlN(000-1)", "series": ["Interstitials diffusing along the coincidence interface of tetragonal MoSi2(110) with N-terminated wurtzite AlN(000-1), in which the moving element changes", "Diffusion of O as an interstitial along interfaces of MoSi2 (C11b), in which the liner or cap changes"], "method": "Plane-wave PAW r²SCAN, at a cutoff of 540 eV, with no spin–orbit coupling, zero-point energy, tunnelling or entropy. The periodic cell has 153 sites and one defect, 9.0 Å from its images. Its size is fixed, as are the atoms at its second interface, 15.7 Å away through the MoSi2 and 10.5 Å on the other side. The perfect crystal's cell has 81 sites, and meshes that are about as dense. The perfect crystal's lowest form was also relaxed in r²SCAN in a cell of 432 sites. That changes its lowest energy by -0.08 eV in r²SCAN, -0.08 eV in PBEsol and -0.08 eV in RPBE, and the segregation energies count from there. The perfect crystal's barriers are still the smaller cell's. A learned potential proposed the defect's forms and the hops between them, some of several atoms at once, from 4.5 Å into the MoSi2, where heights are negative, to 1.0 Å beyond the interface. The guest wasn't tried on the sites of the AlN or inside that, where it may lie lower. An optimiser of ours then relaxed on r²SCAN's forces the forms that might be lowest, and the forms and saddles of the lowest routes, aiming at 0.03 eV/Å, on 6 k-points and with a Gaussian smearing of 0.25 eV. Those runs had no spin. For some lesser hop it found only a path that stays under the route's top, and no saddle. Hops in which atoms pass from site to site in a ring round the cell, or that take an antisite about half its width from the rest of the defect, were left out. Each relaxed hop was traced from end to end, in steps that move no atom by more than about 1 Å, so a short one may have no points but its ends and its top. No frequencies were calculated. Each energy is a single point on 30 k-points, with a search for lower electronic states, extrapolated from a smearing of 0.15 eV. There the program solves a few k-points and interpolates to the rest, and the search's trials take a coarser mesh. The other methods are such single points on r²SCAN's deciding structures, on 30 k-points, scaled to their own volume of MoSi2: PBEsol (510 eV, lengths × 0.9978) and RPBE (510 eV, lengths × 1.0101). Lengths, charges and moments are r²SCAN's. A route is a chain of hops that carries O on without end, at least partly along the named direction, and its migration barrier is its highest point over that defect's lowest form. Each migration barrier counts from the lowest state in its own cell, so where the interface binds the mover it can have a higher one than the crystal and still carry more.", "known_errors": "In random cases without a gap, a second search, twice as hard and on another potential, changed the easiest direction's value by 0.03 eV on average (2% of the mean value), and by over 0.1 eV in 4 of 32, and the other direction's by 0.02 eV on average (1% of the mean value), and by over 0.1 eV in 3 of 32. In tests, mostly of metals' grain boundaries, a new search in a cell of about twice the area changed the easiest direction's value by 0.15 eV on average (8% of the mean value), and by over 0.1 eV in 7 of 12, and the other direction's by 0.13 eV on average (6% of the mean value), and by over 0.1 eV in 3 of 11. One ordered boundary or interface at 0 K isn't a real one, which is more disordered and has many routes. In MoSi2 and WSi2 a defect's energy can converge slowly with the cell's size. So a weak binding's sign may differ at a lower coverage. ", "lab_check": "This sort missed its lab check, of activation energies along wires' interfaces. Differences between liners or caps were off by 0.39 eV, or 128% of their measured size. Real liners and caps are often amorphous, and ours are crystals.", "clean_interface": {"method": "r²SCAN", "surface_cells_of_wire_and_partner": [4, 9], "angle_between_their_shortest_lattice_vectors_deg": 0.1, "wire_strain_percent": 0, "partner_principal_strains_percent": [-2.8, -3.1], "wire_thickness_A": 15.7, "partner_thickness_A": 10.5, "wire_atoms_in_a_full_layer": 12, "wire_atoms_added_at_the_interface": 9, "wires_outer_layers": [{"atoms": 9, "spacing_from_the_partners_first_layer_A": 1.87}], "pairs_across_the_interface": {"Mo-Al": {"shortest_A": 3.15, "within_3.3_A": {"pairs_per_nm2": 9.9, "mean_A": 3.2}}, "Mo-N": {"shortest_A": 2.15, "within_2.7_A": {"pairs_per_nm2": 4.2, "mean_A": 2.19}}, "Si-Al": {"shortest_A": 2.7, "within_2.78_A": {"pairs_per_nm2": 2.8, "mean_A": 2.71}}, "Si-N": {"shortest_A": 1.78, "within_2.18_A": {"pairs_per_nm2": 8.5, "mean_A": 1.81}}}, "work_of_parting_one_layer_within_the_wire_J_m2": 3.26, "found_by": "learned potentials' searches over translations and the number of the wire's formula units, with the lowest forms relaxed in r²SCAN. The orientation and termination were chosen, and the interface was kept sharp."}, "in_the_perfect_crystal": [{"defect": "O as an interstitial", "searched": {"PET-MAD": {"starts": 34, "forms": 5, "paths": 188}, "r²SCAN": {"forms": 4, "paths": 18, "further_tops_looked_at": 24}}, "forms": [{"form": "A", "O": {"neighbours_A": {"Si": [1.79, 1.79], "Mo": [2.04, 2.04]}, "next_atom_beyond_those_A": 2.54, "Voronoi_volume_A3": 8.7, "Bader_charge_e": -1.67}, "over_the_lowest_form_eV": {"r²SCAN": 0.0}}, {"form": "B", "O": {"neighbours_A": {"Si": [1.6, 1.74], "Mo": [1.98]}, "next_atom_beyond_those_A": 2.5, "Voronoi_volume_A3": 9.4, "Bader_charge_e": -1.72}, "over_the_lowest_form_eV": {"r²SCAN": 0.14}}], "main_hops": [{"hop": 1, "between_forms": ["B", "B"], "atoms_that_move_A": [["O", 0.9]], "O_at_the_top": {"neighbours_A": {"Si": [1.62, 1.92, 1.95], "Mo": [1.99]}, "next_atom_beyond_those_A": 2.79, "Voronoi_volume_A3": 9.2, "Bader_charge_e": -1.74}, "top_over_its_two_ends_eV": {"r²SCAN": [0.05, 0.05]}, "top_over_the_lowest_form_eV": {"r²SCAN": 0.18}}, {"hop": 2, "between_forms": ["B", "A"], "atoms_that_move_A": [["O", 1.44]], "O_at_the_top": {"neighbours_A": {"Si": [1.83, 1.83, 1.88], "Mo": [2.02]}, "next_atom_beyond_those_A": 2.55, "Voronoi_volume_A3": 9.0, "Bader_charge_e": -1.74}, "top_over_its_two_ends_eV": {"r²SCAN": [0.72, 0.86]}, "top_over_the_lowest_form_eV": {"r²SCAN": 0.86}}], "lowest_route_in_any_direction": {"hops_in_a_repeat": 3, "repeat_A": 3.2, "highest_hop": 2, "migration_barrier_eV": {"r²SCAN": 0.86, "PBEsol": 0.87, "RPBE": 0.82}}}], "at_the_interface": [{"defect": "O as an interstitial", "searched": {"PET-MAD": {"starts": 224, "forms": 92, "paths": 397}, "r²SCAN": {"forms": 15, "paths": 14, "further_tops_looked_at": 24}}, "forms": [{"form": "A", "O": {"height_A": -1.37, "neighbours_A": {"Si": [1.63, 1.72]}, "next_atom_beyond_those_A": 2.61, "Voronoi_volume_A3": 13.5, "Bader_charge_e": -1.71}, "over_the_lowest_form_eV": {"r²SCAN": 0.0}}, {"form": "B", "O": {"height_A": -1.65, "neighbours_A": {"Si": [1.65, 1.72]}, "next_atom_beyond_those_A": 2.5, "Voronoi_volume_A3": 13.4, "Bader_charge_e": -1.67}, "over_the_lowest_form_eV": {"r²SCAN": 0.06}}, {"form": "C", "O": {"height_A": -1.39, "neighbours_A": {"Si": [1.63, 1.72]}, "next_atom_beyond_those_A": 2.6, "Voronoi_volume_A3": 13.5, "Bader_charge_e": -1.71}, "over_the_lowest_form_eV": {"r²SCAN": 0.14}}, {"form": "D", "O": {"height_A": -1.27, "neighbours_A": {"Si": [1.66, 1.72]}, "next_atom_beyond_those_A": 2.54, "Voronoi_volume_A3": 12.7, "Bader_charge_e": -1.7}, "over_the_lowest_form_eV": {"r²SCAN": 0.41}}, {"form": "E", "O": {"height_A": -1.55, "neighbours_A": {"Si": [1.67, 1.77]}, "next_atom_beyond_those_A": 2.32, "Voronoi_volume_A3": 12.9, "Bader_charge_e": -1.66}, "over_the_lowest_form_eV": {"r²SCAN": 0.42}}, {"form": "F", "O": {"height_A": -1.25, "neighbours_A": {"Si": [1.66, 1.73]}, "next_atom_beyond_those_A": 2.51, "Voronoi_volume_A3": 12.4, "Bader_charge_e": -1.71}, "over_the_lowest_form_eV": {"r²SCAN": 0.52}}, {"form": "G", "O": {"height_A": -1.51, "neighbours_A": {"Si": [1.69, 1.76]}, "next_atom_beyond_those_A": 2.37, "Voronoi_volume_A3": 12.8, "Bader_charge_e": -1.66}, "over_the_lowest_form_eV": {"r²SCAN": 0.88}}, {"form": "H", "O": {"height_A": -1.51, "neighbours_A": {"Si": [1.68, 1.75]}, "next_atom_beyond_those_A": 2.4, "Voronoi_volume_A3": 12.7, "Bader_charge_e": -1.66}, "over_the_lowest_form_eV": {"r²SCAN": 1.02}}], "main_hops": [{"hop": 1, "between_forms": ["C", "A"], "atoms_that_move_A": [["O", 2.21]], "O_at_the_top": {"height_A": -0.95, "neighbours_A": {"Si": [1.69, 1.7]}, "next_atom_beyond_those_A": 2.51, "Voronoi_volume_A3": 12.7, "Bader_charge_e": -1.71}, "top_over_its_two_ends_eV": {"r²SCAN": [1.16, 1.3]}, "top_over_the_lowest_form_eV": {"r²SCAN": 1.3}}, {"hop": 2, "between_forms": ["C", "G"], "atoms_that_move_A": [["O", 1.02]], "O_at_the_top": {"height_A": -1.23, "neighbours_A": {"Si": [1.79, 1.82, 2.06]}, "next_atom_beyond_those_A": 2.66, "Voronoi_volume_A3": 12.2, "Bader_charge_e": -1.69}, "top_over_its_two_ends_eV": {"r²SCAN": [1.18, 0.44]}, "top_over_the_lowest_form_eV": {"r²SCAN": 1.32}}, {"hop": 3, "between_forms": ["F", "H"], "atoms_that_move_A": [["O", 1.71]], "O_at_the_top": {"height_A": -1.55, "neighbours_A": {"Si": [1.65]}, "next_atom_beyond_those_A": 2.06, "Voronoi_volume_A3": 13.3, "Bader_charge_e": -1.57}, "top_over_its_two_ends_eV": {"r²SCAN": [0.81, 0.31]}, "top_over_the_lowest_form_eV": {"r²SCAN": 1.33}}, {"hop": 4, "between_forms": ["E", "D"], "atoms_that_move_A": [["O", 2.43]], "O_at_the_top": {"height_A": -1.26, "neighbours_A": {"Si": [1.7, 1.77]}, "next_atom_beyond_those_A": 2.47, "Voronoi_volume_A3": 12.4, "Bader_charge_e": -1.66}, "top_over_its_two_ends_eV": {"r²SCAN": [0.98, 0.99]}, "top_over_the_lowest_form_eV": {"r²SCAN": 1.4}}], "lowest_route_along_[-111]": {"hops_in_a_repeat": 7, "repeat_A": {"[-111]": 4.5, "the normal to [-111]": 7.84}, "highest_hop": 4, "migration_barrier_eV": {"r²SCAN": 1.4, "PBEsol": 1.18, "RPBE": 1.22}}, "lowest_route_along_the_normal_to_[-111]": {"hops_in_a_repeat": 7, "repeat_A": {"[-111]": 4.5, "the normal to [-111]": 7.84}, "highest_hop": 4, "migration_barrier_eV": {"r²SCAN": 1.4, "PBEsol": 1.18, "RPBE": 1.22}}}], "result": {"in the perfect crystal": {"migration_barrier_eV": {"r²SCAN": 0.86, "PBEsol": 0.87, "RPBE": 0.82}}, "along [-111]": {"migration_barrier_eV": {"r²SCAN": 1.4, "PBEsol": 1.18, "RPBE": 1.22}}, "along the normal to [-111]": {"migration_barrier_eV": {"r²SCAN": 1.4, "PBEsol": 1.18, "RPBE": 1.22}}, "segregation_energy_eV_negative_if_bound": {"r²SCAN": -4.56, "PBEsol": -4.11, "RPBE": -4.15}, "easiest_top_over_the_lowest_state_in_the_perfect_crystal_eV": {"r²SCAN": -3.16, "PBEsol": -2.93, "RPBE": -2.93}, "easiest_direction_less_the_perfect_crystal_eV": {"r²SCAN": 0.54, "PBEsol": 0.31, "RPBE": 0.4}, "agreement": "The methods agree on the sign. In r²SCAN, PBEsol and RPBE the migration barrier is higher along the interface. They span 0.23 eV, or 43% of the largest.", "with_the_segregation_energy_counted": {"about": "That difference plus the segregation energy is the change in the activation energy of the flux that this defect carries, while it's dilute and in equilibrium with the perfect crystal. A strongly bound one soon fills its sites, and then gains less. Another defect may carry more.", "easiest_direction_less_the_perfect_crystal_eV": {"r²SCAN": -4.01, "PBEsol": -3.8, "RPBE": -3.74}, "agreement": "The methods agree on the sign. In r²SCAN, PBEsol and RPBE that flux has a lower activation energy along the interface. They span 0.27 eV, or 7% of the largest."}, "log10_rates": {"about": "The common logarithm of (kT/h) exp(−E/kT), per second, with that migration barrier as E. The prefactor is assumed, and entropies and correlation are left out, so it may be off by a few powers of ten. It's for a defect that is already there.", "at_100_C": {"easiest direction": {"r²SCAN": -6.0, "PBEsol": -3.0, "RPBE": -3.6, "spread": 3.0}, "perfect crystal": {"r²SCAN": 1.3, "PBEsol": 1.1, "RPBE": 1.8, "spread": 0.7}}, "at_400_C": {"easiest direction": {"r²SCAN": 2.7, "PBEsol": 4.3, "RPBE": 4.0, "spread": 1.6}, "perfect crystal": {"r²SCAN": 6.7, "PBEsol": 6.6, "RPBE": 7.0, "spread": 0.4}}}}, "structures": {"of": "O as an interstitial, at the interface, relaxed in r²SCAN", "cell_A": [[9.0347, 0.0, 0.0], [4.4959, 7.8367, 0.0], [1.1527, 0.6486, 26.192]], "interface_at_z_A": 13.1, "symbols": "Mo Si Si Mo Si Si Mo Si Si Mo Si Si N N N N N N N N N Al Al Al Al Al Al Al Al Al Mo Si Si Mo Si Si Mo Si Si Mo Si Si Mo Si Si Mo Si Si Mo Si Si Mo Si Si Mo Si Si Mo Si Si Mo Si Si Mo Si Si Mo Si Si Mo Si Si Mo Si Si Mo Si Si Mo Si Si Mo Si Si Mo Si Si Mo Si Si N N N N N N N N N Al Al Al Al Al Al Al Al Al N N N N N N N N N Al Al Al Al Al Al Al Al Al N N N N N N N N N Al Al Al Al Al Al Al Al Al Si Si Mo Si Si Si Si Mo Mo O", "lowest_form_A": [[9.97, 1.0, 24.8], [3.21, 2.31, 24.91], [9.95, 3.62, 24.79], [5.44, 1.0, 24.95], [7.7, 2.29, 24.82], [5.39, 3.58, 24.9], [12.21, 4.9, 24.95], [5.43, 6.22, 24.81], [12.15, 7.5, 24.74], [7.68, 4.9, 24.84], [9.95, 6.22, 24.81], [7.7, 7.52, 24.8], [4.28, 1.22, 21.63], [5.8, 3.82, 21.65], [7.31, 6.45, 21.56], [7.33, 1.23, 21.64], [8.83, 3.82, 21.56], [10.3, 6.43, 21.68], [10.33, 1.21, 21.51], [11.82, 3.8, 21.62], [13.35, 6.43, 21.63], [4.3, 2.95, 22.34], [5.85, 5.56, 22.3], [7.25, 8.18, 22.23], [7.34, 3.0, 22.3], [8.76, 5.53, 22.29], [10.31, 8.2, 22.34], [10.3, 2.91, 22.22], [11.84, 5.55, 22.33], [13.35, 8.19, 22.27], [5.4, 6.22, 0.88], [7.66, 7.53, 0.88], [0.87, 0.99, 0.88], [9.91, 6.22, 0.91], [12.18, 7.54, 0.82], [5.4, 0.99, 0.88], [3.14, 2.3, 0.95], [5.41, 3.62, 0.88], [3.13, 4.91, 0.88], [7.66, 2.3, 0.88], [9.92, 3.62, 0.88], [7.64, 4.91, 0.84], [6.52, 4.27, 3.15], [8.78, 5.58, 3.13], [6.5, 6.87, 3.14], [11.04, 4.26, 3.16], [4.27, 5.58, 3.13], [11.02, 6.87, 3.13], [4.27, 0.35, 3.17], [6.54, 1.66, 3.14], [4.26, 2.96, 3.15], [8.78, 0.35, 3.14], [2.01, 1.66, 3.15], [8.76, 2.95, 3.13], [7.64, 2.3, 5.4], [9.9, 3.62, 5.38], [7.62, 4.91, 5.41], [3.13, 2.31, 5.41], [5.4, 3.62, 5.4], [3.11, 4.92, 5.38], [9.89, 6.22, 5.41], [12.15, 7.54, 5.4], [5.38, 0.99, 5.41], [5.38, 6.24, 5.4], [7.65, 7.54, 5.42], [0.86, 0.99, 5.4], [8.76, 0.35, 7.66], [2.0, 1.65, 7.64], [8.74, 2.96, 7.64], [4.25, 0.35, 7.69], [6.52, 1.66, 7.68], [4.26, 2.95, 7.67], [11.02, 4.27, 7.63], [4.26, 5.58, 7.63], [11.0, 6.88, 7.66], [6.5, 4.27, 7.64], [8.74, 5.6, 7.67], [6.48, 6.88, 7.69], [5.33, 6.19, 9.87], [7.64, 7.46, 10.05], [0.9, 0.99, 9.86], [9.85, 6.21, 9.88], [12.06, 7.56, 9.92], [5.36, 1.1, 10.02], [3.12, 2.31, 9.89], [5.42, 3.59, 10.03], [3.18, 4.82, 9.73], [7.68, 2.35, 9.89], [9.82, 3.72, 9.75], [7.58, 4.94, 9.99], [4.31, 2.98, 13.91], [5.84, 5.56, 13.95], [7.37, 8.17, 13.92], [7.35, 2.94, 14.02], [8.88, 5.54, 13.97], [10.4, 8.16, 14.16], [10.38, 2.93, 14.14], [11.86, 5.56, 14.16], [13.39, 8.17, 14.22], [4.36, 1.23, 14.58], [5.83, 3.81, 14.6], [7.37, 6.42, 14.57], [7.41, 1.21, 14.77], [8.88, 3.8, 14.69], [10.36, 6.4, 14.74], [1.36, 1.21, 14.7], [2.81, 3.83, 14.7], [4.31, 6.43, 14.73], [4.34, 1.22, 16.48], [5.83, 3.82, 16.49], [7.34, 6.43, 16.47], [7.35, 1.22, 16.62], [8.84, 3.83, 16.56], [10.34, 6.43, 16.61], [1.35, 1.2, 16.58], [2.84, 3.82, 16.58], [4.33, 6.42, 16.6], [4.34, 2.94, 17.19], [5.84, 5.55, 17.18], [7.35, 8.17, 17.16], [7.33, 2.96, 17.22], [8.83, 5.56, 17.21], [10.32, 8.18, 17.22], [10.36, 2.95, 17.19], [11.85, 5.56, 17.24], [13.36, 8.17, 17.21], [4.32, 2.94, 19.08], [5.82, 5.55, 19.07], [7.33, 8.17, 19.04], [7.32, 2.96, 19.09], [8.83, 5.57, 19.08], [10.32, 8.17, 19.11], [10.34, 2.96, 19.06], [11.83, 5.56, 19.12], [13.33, 8.17, 19.09], [4.32, 1.21, 19.74], [5.82, 3.82, 19.75], [7.32, 6.44, 19.7], [7.34, 1.21, 19.75], [8.84, 3.82, 19.7], [10.32, 6.43, 19.78], [1.32, 1.2, 19.65], [2.81, 3.81, 19.73], [4.32, 6.43, 19.74], [10.88, 7.98, 12.48], [3.8, 3.43, 12.2], [10.32, 2.78, 11.92], [2.37, 0.49, 12.18], [5.3, 5.85, 12.28], [9.41, 5.16, 12.25], [7.85, 2.64, 12.33], [8.84, 0.35, 12.06], [11.82, 5.76, 11.94], [5.19, 0.96, 11.73]], "top_of_the_easiest_route_A": [[9.97, 1.0, 24.8], [3.21, 2.31, 24.91], [9.95, 3.62, 24.79], [5.44, 1.0, 24.95], [7.7, 2.29, 24.82], [5.39, 3.58, 24.9], [12.21, 4.9, 24.95], [5.43, 6.22, 24.81], [12.15, 7.5, 24.74], [7.68, 4.9, 24.84], [9.95, 6.22, 24.81], [7.7, 7.52, 24.8], [4.28, 1.22, 21.63], [5.8, 3.82, 21.65], [7.31, 6.45, 21.56], [7.33, 1.23, 21.64], [8.83, 3.82, 21.56], [10.3, 6.43, 21.68], [10.33, 1.21, 21.51], [11.82, 3.8, 21.62], [13.35, 6.43, 21.63], [4.3, 2.95, 22.34], [5.85, 5.56, 22.3], [7.25, 8.18, 22.23], [7.34, 3.0, 22.3], [8.76, 5.53, 22.29], [10.31, 8.2, 22.34], [10.3, 2.91, 22.22], [11.84, 5.55, 22.33], [13.35, 8.19, 22.27], [5.4, 6.21, 0.89], [7.66, 7.52, 0.88], [0.88, 0.98, 0.88], [9.92, 6.22, 0.91], [12.18, 7.53, 0.82], [5.4, 0.98, 0.89], [3.14, 2.29, 0.95], [5.41, 3.61, 0.88], [3.13, 4.9, 0.88], [7.66, 2.3, 0.89], [9.92, 3.61, 0.88], [7.64, 4.9, 0.84], [6.52, 4.25, 3.15], [8.79, 5.56, 3.14], [6.51, 6.85, 3.15], [11.04, 4.25, 3.16], [4.27, 5.56, 3.14], [11.02, 6.86, 3.14], [4.27, 0.33, 3.17], [6.54, 1.64, 3.14], [4.26, 2.94, 3.16], [8.79, 0.33, 3.15], [2.02, 1.64, 3.15], [8.77, 2.94, 3.14], [7.65, 2.28, 5.41], [9.9, 3.59, 5.39], [7.63, 4.89, 5.4], [3.13, 2.29, 5.42], [5.41, 3.6, 5.42], [3.11, 4.89, 5.39], [9.89, 6.2, 5.42], [12.16, 7.51, 5.4], [5.38, 0.97, 5.42], [5.38, 6.21, 5.41], [7.65, 7.52, 5.43], [0.86, 0.97, 5.41], [8.77, 0.33, 7.65], [2.01, 1.63, 7.66], [8.74, 2.92, 7.65], [4.26, 0.32, 7.7], [6.52, 1.62, 7.7], [4.26, 2.9, 7.65], [11.02, 4.24, 7.66], [4.26, 5.55, 7.63], [11.0, 6.85, 7.67], [6.51, 4.24, 7.64], [8.74, 5.57, 7.7], [6.49, 6.85, 7.7], [5.3, 6.19, 9.84], [7.62, 7.42, 10.1], [0.93, 0.97, 9.87], [9.84, 6.23, 9.96], [12.11, 7.5, 9.89], [5.39, 1.02, 10.12], [3.18, 2.24, 9.93], [5.37, 3.54, 9.84], [3.16, 4.77, 9.78], [7.69, 2.24, 9.87], [9.75, 3.74, 9.78], [7.49, 4.91, 10.2], [4.34, 3.01, 13.9], [5.84, 5.62, 13.97], [7.35, 8.2, 13.94], [7.39, 2.98, 14.08], [8.91, 5.56, 13.96], [10.33, 8.21, 13.97], [10.4, 2.96, 14.17], [11.88, 5.6, 14.16], [13.35, 8.22, 14.19], [4.33, 1.27, 14.57], [5.85, 3.87, 14.59], [7.39, 6.45, 14.58], [7.34, 1.23, 14.71], [8.92, 3.85, 14.75], [10.38, 6.47, 14.68], [1.33, 1.24, 14.71], [2.84, 3.87, 14.7], [4.32, 6.49, 14.73], [4.34, 1.24, 16.48], [5.84, 3.85, 16.49], [7.35, 6.45, 16.48], [7.32, 1.24, 16.58], [8.85, 3.86, 16.6], [10.34, 6.47, 16.56], [1.34, 1.22, 16.58], [2.85, 3.85, 16.58], [4.34, 6.45, 16.6], [4.34, 2.97, 17.19], [5.84, 5.58, 17.18], [7.35, 8.19, 17.16], [7.33, 2.98, 17.2], [8.85, 5.6, 17.21], [10.32, 8.2, 17.22], [10.37, 2.97, 17.2], [11.85, 5.59, 17.23], [13.34, 8.2, 17.2], [4.33, 2.96, 19.07], [5.82, 5.56, 19.07], [7.33, 8.18, 19.04], [7.32, 2.97, 19.08], [8.83, 5.58, 19.08], [10.32, 8.19, 19.1], [10.35, 2.97, 19.06], [11.83, 5.58, 19.11], [13.32, 8.18, 19.08], [4.32, 1.22, 19.74], [5.82, 3.83, 19.75], [7.32, 6.45, 19.7], [7.33, 1.23, 19.75], [8.84, 3.83, 19.69], [10.33, 6.45, 19.78], [1.32, 1.22, 19.65], [2.81, 3.83, 19.73], [4.32, 6.44, 19.74], [10.74, 8.01, 12.21], [3.78, 3.4, 12.2], [10.35, 2.81, 11.94], [2.33, 0.47, 12.2], [5.38, 5.96, 12.28], [9.53, 5.18, 12.29], [7.95, 2.93, 12.41], [8.79, 0.42, 12.04], [11.93, 5.77, 11.95], [7.18, 4.34, 11.84]]}, "run_times": ["search for forms and paths on the learned potential PET-MAD, 2 runs (82 to 154 atoms): 64 to 1,957 s each on 16 vCPUs (Intel Xeon).", "r²SCAN relaxations of forms, paths and saddles in the DFT code, 19 runs (154 atoms): 14 to 115 s each on one H100.", "force constants on the learned potential PET-MAD, from which DFT's optimiser starts, 15 runs (154 atoms): 52 to 195 s each on 8 vCPUs (AMD EPYC, Intel Xeon).", "r²SCAN relaxations of forms, paths and saddles in the DFT code, 37 runs (82 to 154 atoms): 63 to 4,019 s each on 8 vCPUs (AMD EPYC, AMD EPYC 9755, Intel Xeon).", "search for forms and paths on the learned potential PET-MAD, 43 runs (82 to 154 atoms): 1 to 2,496 s each on 8 vCPUs (AMD EPYC, AMD EPYC 9755, Intel Xeon).", "r²SCAN single point, with a search for lower electronic states, in the DFT code, 15 runs (153 to 433 atoms): 42 to 83 s each on one H100.", "PBEsol stresses of the perfect crystal, for its lattice, in the DFT code (3 atoms): 20 s on 16 vCPUs (AMD EPYC).", "PBEsol single point, with a search for lower electronic states, in the DFT code, 5 runs (153 to 433 atoms): 24 to 42 s each on one H100.", "RPBE stresses of the perfect crystal, for its lattice, in the DFT code (3 atoms): 19 s on 16 vCPUs (AMD EPYC).", "RPBE single point, with a search for lower electronic states, in the DFT code, 5 runs (153 to 433 atoms): 24 to 42 s each on one H100.", "r²SCAN relaxations of forms, paths and saddles in the DFT code, 3 runs (82 atoms): 1,279 to 2,006 s each on 32 vCPUs (AMD EPYC 9755).", "r²SCAN single point, with a search for lower electronic states, in the DFT code, 6 runs (81 to 82 atoms): 327 to 573 s each on 8 vCPUs (AMD EPYC, Intel Xeon).", "PBEsol single point, with a search for lower electronic states, in the DFT code, 4 runs (81 to 82 atoms): 200 to 253 s each on 8 vCPUs (AMD EPYC, Intel Xeon).", "RPBE single point, with a search for lower electronic states, in the DFT code, 4 runs (81 to 82 atoms): 152 to 261 s each on 8 vCPUs (AMD EPYC, Intel Xeon).", "r²SCAN relaxation (82 atoms): 105 s on 8 vCPUs (AMD EPYC).", "rev-vdW-DF2 stresses of the perfect crystal, for its lattice, in the DFT code (3 atoms): 36 s on 16 vCPUs (Intel Xeon).", "rev-vdW-DF2 single point, with a search for lower electronic states, in the DFT code, 2 runs (81 to 82 atoms): 183 to 313 s each on 8 vCPUs (AMD EPYC, Intel Xeon).", "r²SCAN relaxation (433 atoms): 20 s on one H100.", "rev-vdW-DF2 single point, with a search for lower electronic states, in the DFT code, 2 runs (432 to 433 atoms): 29 to 45 s each on one H100."]}